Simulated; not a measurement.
{"film": "amorphous InGaZnO₄ (cooled at 270 K/ps)", "defect": "an oxygen vacancy", "series": "Oxygen vacancies in amorphous InGaZnO₄ (cooled at 270 K/ps), from site to site", "method": "Plane-wave PAW DFT in our DFT code, at the one k-point (¼, ¼, ¼) and at the film's own fixed lattice. r²SCAN found the structures, with the middle of a smooth cutoff at 330 eV in the searches and then at 540 eV. HSE06, DD-PBE0 and HISS are single points at those structures, at 510 eV. DD-PBE0 has 1/ε∞ = 0.279 of exact exchange, by the film's calculated ε∞, and HISS is a double range-separated hybrid. An even number of electrons was relaxed without spin, and then tested for a lower magnetic state in r²SCAN, but in the hybrids only at saddles with a narrow gap. \"HSE06, relaxed\" is no single point, but has each structure converged again in HSE06. At each charge DFT relaxed starting structures about the site, and for a full shell that stayed there a learned potential proposed more. The lowest form at the site was taken, which needn't be the lowest in the cell. Where hops were searched, it then settled, step by step, into any lower minimum that it reaches with its electrons kept, either over less than 0.2 eV or, if that minimum is no hop away, by a way no higher than its lowest hop. Values are for the settled form unless they say otherwise. A vacancy lies at that O site of the perfect film which is left over when all O are matched to those by the least movement, so it can move while trapped electrons stay on some of the same metals. An ionised one often settles at another site, and its main level then includes that move. Annealing, which wasn't done, would let an ionised one find lower sites and the glass close up further about it, and so raise its levels. A hop moves an O or H by over 1.5 Å to another site, or changes what an H is bonded to. It keeps any trapped electrons at every minimum and saddle on its way, and in r²SCAN has a barrier back of at least 0.15 eV. Its barrier is r²SCAN's highest saddle over the start, with no zero-point energy or correction for images. Where it has several, those within 0.1 eV of that one were tested too, and some lower ones, as where its prefactor is large. Its rate adds the waiting time over any of them that lengthens the wait by a quarter or more in some method. An untested one may still be the slowest. A rate is along that one way, and counts no time in any minimum but the start. A hop's end may fall further. A single hop may be undone, so these aren't the activation energies of diffusion. Climbing-image nudged elastic bands (NEBs) ran towards the likeliest neighbouring minima. A saddle was sought at each hump, and any that converged was relaxed down both sides, until saddles, or NEBs with no hump, joined the two ends, or a few rounds had run. The lowest hops found are given, with each sort of end in turn. Rates are from harmonic transition-state theory with quantum modes and no thermal expansion, times Skodje and Truhlar's tunnelling factor for a parabolic barrier. A prefactor is one saddle's rate divided by exp(−barrier/kT), so it includes the zero-point energy, which the barrier leaves out. Every method's rate has r²SCAN's prefactor, in which any other mode within 15 cm⁻¹ of zero counts as 15. The modes are the whole cell's, at the lower cutoff. Structures and charges are r²SCAN's. In, Ga and Zn count as bonded to O within 2.65, 2.35 and 2.5 Å, and to H within 2.45, 2.2 and 2.25. A bond to O is broken or made if it passes that by 0.15 Å on both sides. Coordinates are in Å from the O, the vacant site, the H or the middle of two H.", "film's_making": "The film is modelled by 8 cubic, periodic and stoichiometric cells of 168 atoms, with no surface and no hydrogen of their own. A learned potential cooled each from a melt, at 270 K/ps from 1,900 to 700 K, at no pressure. r²SCAN relaxed the cells to zero pressure, though a cube keeps a shear stress of about 1 GPa, and aged them: it put a vacancy (neutral, and +2) or a proton at each O, or a hydride beside each metal atom, relaxed, undid that and relaxed again, and kept any form that was over 0.04 eV lower with no O–O or metal–metal bond. A wider search can still find lower ones. A sputtered or ALD film isn't made so, and its structure may differ.", "known_errors": "At 34 sites r²SCAN's search was repeated with twice the effort and another seed. Of their 50 lowest barriers, 37 stayed within 0.05 eV. The rest moved by a median of 24%, and three several-fold, mostly as the defect began in another form. At the full cutoff and with opposite finite differences, 12 hops' r²SCAN prefactors moved by 0.08 of a decade (root mean square; 20%), but the harmonic approximation itself wasn't tested. Converged again in cells eight times as large, in r²SCAN at the lower cutoff, 61 barriers moved by 0.10 eV (root mean square; 12% of their mean), and most where the defect rearranges the film widely. Nine more had saddles whose filled level lay over r²SCAN's conduction edge or within 0.3 eV of it, and at least four of those ionised. Even with their electrons kept at the defect, the nine fell by 25% on average (17% in HSE06 at those structures), and two by over 75%. At the same structures, 31 r²SCAN barriers differed in VASP by 0.05 eV (root mean square; 6%). Against the RPA at the same structures, 36 barriers of defects with H were on average 12% lower in r²SCAN, and 7 to 8% in HSE06 and DD-PBE0, while HISS's scattered by 12%. For 24 of bare vacancies, the root mean square difference was 5% in HSE06 and DD-PBE0, 10% in r²SCAN and 14% in HISS. ", "lab_check": "We found no measured barrier or rate that is known to be this defect's, so these values are unchecked. Models of films' anneals and transistors' drift that were built on like calculations have missed their tests against measurements.", "cell": {"atoms": "In24 Ga24 Zn24 O96", "side_Å": 12.91, "film's_density_g/cm³": 5.75}, "site": "cell 6, site 136 (InGa2), an O that was chosen at random, apart from its cell's others, but its defect then led to a lower form of the cell, in which it needn't be a typical one", "charges": [{"charge": "+2", "start": {"vacant_O_site_in_the_perfect_film": {"its_metals_(and_how_many_O_each_has)": "Ga at 1.79 Å (4 O), Ga at 1.81 Å (4 O), In at 2.16 Å (6 O)", "Bader_charge_e": -1.32, "electron's_potential_energy_over_the_mean_at_O_eV": 0.01}}, "search": "10 relaxations at neighbouring places, 27 NEBs and 32 saddles", "hops": [{"hop": "the vacancy moves", "saddles_on_the_way": 3, "at_the_highest": "a rearrangement on the way", "film's_change": {"furthest_move": "Zn by 1.85 Å", "move_over_0.5_Å": "2 Zn, 8 O and 1 Ga", "bonds_broken": "3 Ga–O and 5 Zn–O", "bonds_made": "1 In–O, 3 Ga–O and 3 Zn–O"}, "saddle": {"its_unstable_mode_moves_most": "O", "moving_O's_metals": "Ga at 1.84 Å (4 O), In at 2.14 Å (5 O), Ga at 2.34 Å (5 O), Zn at 2.39 Å (5 O)", "atoms_within_3.5_Å_of_the_moving_O_xyz": "O 0.00 0.00 0.00; Ga 1.29 0.50 1.21; In -0.51 -1.90 -0.86; Ga 1.56 0.37 -1.70; Zn -2.27 0.19 0.71; O -2.22 -0.58 -1.14; O 2.40 1.23 -0.15; O 0.34 -0.94 -2.53; In -1.35 0.90 -2.40; O 0.54 1.80 -2.29; O 1.42 -0.75 2.51; O 0.92 1.97 2.21; O 0.88 -3.00 0.22", "imaginary_wavenumber_cm⁻¹": 146}, "end": {"metals_about_the_emptied_site": "InGaZn2"}, "end_over_the_start_eV": {"r²SCAN": 0.8, "HSE06": 0.78, "DD-PBE0": 0.74, "HISS": 0.6}, "barrier_eV": {"r²SCAN": 1.21, "HSE06": 1.25, "DD-PBE0": 1.24, "HISS": 1.26, "HSE06, relaxed": 1.24}, "barrier's_range_across_methods": {"eV": 0.06, "percent_of_their_mean": 5}, "zero-point_change_eV": 0.03, "rates": {"100 °C": {"prefactor_THz": 5.0, "log10_of_the_rate_per_second": {"r²SCAN": -3.6, "HSE06": -4.1, "DD-PBE0": -4.1, "HISS": -4.3, "HSE06, relaxed": -4.1}, "range_in_decades": 0.8}, "250 °C": {"prefactor_THz": 6.0, "log10_of_the_rate_per_second": {"r²SCAN": 1.2, "HSE06": 0.8, "DD-PBE0": 0.8, "HISS": 0.6, "HSE06, relaxed": 0.8}, "range_in_decades": 0.5}, "400 °C": {"prefactor_THz": 6.4, "log10_of_the_rate_per_second": {"r²SCAN": 3.8, "HSE06": 3.5, "DD-PBE0": 3.5, "HISS": 3.4, "HSE06, relaxed": 3.5}, "range_in_decades": 0.4}}, "notes": ["At the end, relaxing in HSE06 led to another structure, with a move of 0.7 Å, so that has no value."]}, {"hop": "the vacancy moves", "saddles_on_the_way": 3, "film's_change": {"furthest_move": "O by 2.21 Å", "move_over_0.5_Å": "8 O, 4 Ga and 1 Zn", "bonds_broken": "1 In–O and 2 Ga–O", "bonds_made": "3 In–O, 4 Ga–O and 1 Zn–O"}, "saddle": {"its_unstable_mode_moves_most": "Ga", "moving_O's_metals": "Ga at 1.84 Å (4 O), Ga at 2.04 Å (5 O), In at 2.52 Å (5 O)", "atoms_within_3.5_Å_of_the_moving_O_xyz": "O 0.00 0.00 0.00; Ga -0.15 -1.80 -0.36; Ga 0.19 0.98 -1.78; Ga 2.43 0.22 0.35; In -0.59 1.19 2.14; O 2.03 1.03 -1.25; O -1.05 2.37 -1.33; O -0.56 -2.68 1.15; O -0.16 -0.14 -3.24; O 2.90 -1.48 0.07; O 0.47 2.93 1.45; O 0.84 -2.82 -1.50; O -1.72 -2.59 -1.26; O 2.52 1.10 1.98; O -2.50 1.63 1.62; Zn -2.70 2.09 -0.29", "imaginary_wavenumber_cm⁻¹": 126}, "end": {"metals_about_the_emptied_site": "InGa2"}, "end_over_the_start_eV": {"r²SCAN": 1.08, "HSE06": 1.28, "DD-PBE0": 1.3, "HISS": 1.45}, "barrier_eV": {"r²SCAN": 1.32, "HSE06": 1.54, "DD-PBE0": 1.57, "HISS": 1.78, "HSE06, relaxed": 1.5}, "barrier's_range_across_methods": {"eV": 0.45, "percent_of_their_mean": 29}, "zero-point_change_eV": -0.05, "rates": {"100 °C": {"prefactor_THz": 38.0, "log10_of_the_rate_per_second": {"r²SCAN": -4.3, "HSE06": -7.2, "DD-PBE0": -7.6, "HISS": -10.4, "HSE06, relaxed": -6.7}, "range_in_decades": 6.1}, "250 °C": {"prefactor_THz": 29.0, "log10_of_the_rate_per_second": {"r²SCAN": 0.7, "HSE06": -1.4, "DD-PBE0": -1.7, "HISS": -3.6, "HSE06, relaxed": -1.0}, "range_in_decades": 4.4}, "400 °C": {"prefactor_THz": 26.0, "log10_of_the_rate_per_second": {"r²SCAN": 3.5, "HSE06": 1.9, "DD-PBE0": 1.7, "HISS": 0.1, "HSE06, relaxed": 2.2}, "range_in_decades": 3.4}}, "notes": ["At the end, relaxing in HSE06 led to another structure, with a move of 0.6 Å, so that has no value."]}, {"hop": "the vacancy moves", "saddles_on_the_way": 2, "at_the_highest": "a rearrangement on the way", "film's_change": {"furthest_move": "O by 2.25 Å", "move_over_0.5_Å": "13 O, 1 Zn and 3 Ga", "bonds_broken": "2 In–O, 4 Ga–O and 5 Zn–O", "bonds_made": "4 In–O, 4 Ga–O and 3 Zn–O"}, "saddle": {"its_unstable_mode_moves_most": "O", "moving_O's_metals": "Ga at 2.01 Å (5 O), In at 2.15 Å (5 O), Ga at 2.30 Å (5 O), Zn at 2.45 Å (4 O)", "atoms_within_3.5_Å_of_the_moving_O_xyz": "O 0.00 0.00 0.00; Ga 0.14 1.57 -1.26; In -2.07 -0.34 -0.45; Ga -0.36 1.61 1.60; Zn 0.80 -2.32 -0.08; O -2.12 0.75 1.42; O -1.32 0.59 -2.27; O 0.76 2.61 0.35; O 2.52 -0.69 1.78; O 0.06 0.71 3.12; In 0.71 -1.23 2.88; O 1.41 1.73 -2.47", "imaginary_wavenumber_cm⁻¹": 128}, "end": {"metals_about_the_emptied_site": "In3Zn"}, "end_over_the_start_eV": {"r²SCAN": 1.05, "HSE06": 1.07, "DD-PBE0": 1.04, "HISS": 0.98, "HSE06, relaxed": 1.05}, "barrier_eV": {"r²SCAN": 1.83, "HSE06": 1.92, "DD-PBE0": 1.97, "HISS": 2.18, "HSE06, relaxed": 1.92}, "barrier's_range_across_methods": {"eV": 0.34, "percent_of_their_mean": 18}, "zero-point_change_eV": -0.04, "rates": {"100 °C": {"prefactor_THz": 130.0, "log10_of_the_rate_per_second": {"r²SCAN": -10.7, "HSE06": -11.9, "DD-PBE0": -12.5, "HISS": -15.3, "HSE06, relaxed": -11.8}, "range_in_decades": 4.6}, "250 °C": {"prefactor_THz": 110.0, "log10_of_the_rate_per_second": {"r²SCAN": -3.6, "HSE06": -4.5, "DD-PBE0": -4.9, "HISS": -6.9, "HSE06, relaxed": -4.4}, "range_in_decades": 3.3}, "400 °C": {"prefactor_THz": 100.0, "log10_of_the_rate_per_second": {"r²SCAN": 0.3, "HSE06": -0.4, "DD-PBE0": -0.7, "HISS": -2.3, "HSE06, relaxed": -0.3}, "range_in_decades": 2.6}}}]}, {"charge": "0", "start": {"vacant_O_site_in_the_perfect_film": {"its_metals_(and_how_many_O_each_has)": "Ga at 1.79 Å (4 O), Ga at 1.81 Å (4 O), In at 2.16 Å (6 O)", "Bader_charge_e": -1.32, "electron's_potential_energy_over_the_mean_at_O_eV": 0.01}, "trapped_electrons": {"of_the_highest_filled_level": "Ga with 3 O has 19% (and gains 0.73 e), Ga with 3 O has 13% (and gains 0.50 e)", "closest_of_those_metals": "Ga–Ga at 2.45 Å, against 3.26 in the perfect film"}}, "search": "11 relaxations at neighbouring places, 18 NEBs and 15 saddles", "ionising": "It can give electrons to the conduction band. In r²SCAN the lowest such way found has its top 1.07 eV over the start. That is only an upper bound, and has no rate, since the band lies well over its true edge at this k-point. That way is lower than any hop that was found at this charge, so in r²SCAN it would probably ionise first.", "hops": [{"hop": "the vacancy moves", "saddles_on_the_way": 1, "film's_change": {"furthest_move": "O by 2.83 Å", "move_over_0.5_Å": "1 O, 1 Zn and 1 Ga", "bonds_broken": "2 In–O, 2 Ga–O and 1 Zn–O", "bonds_made": "1 In–O, 1 Ga–O and 1 Zn–O"}, "saddle": {"its_unstable_mode_moves_most": "O", "moving_O's_metals": "Ga at 1.80 Å (3 O), In at 2.13 Å (6 O)", "atoms_within_3.5_Å_of_the_moving_O_xyz": "O 0.00 0.00 0.00; Ga -1.43 1.08 0.19; In 0.08 -1.88 1.00; Ga -0.26 1.12 -2.10; O 2.15 -1.54 0.43; O -1.13 -2.48 -0.73; O -2.83 -0.18 0.37; O 0.44 2.67 -1.00; O -1.27 2.44 1.37; In -2.53 -1.20 -1.56; O 1.12 -1.38 2.87; O 1.07 0.59 -3.17; Ga 3.08 -0.33 1.43; O 2.44 1.22 2.11", "imaginary_wavenumber_cm⁻¹": 172}, "end": {"trapped_electrons": {"of_the_highest_filled_level": "Ga with 3 O has 25% (and gains 0.82 e), In with 5 O has 9% (and gains 0.24 e)", "closest_of_those_metals": "Ga–In at 2.74 Å, against 3.26 in the perfect film"}, "metals_about_the_emptied_site": "In2Ga"}, "end_over_the_start_eV": {"r²SCAN": 0.4, "HSE06": 0.42, "DD-PBE0": 0.45, "HISS": 0.51, "HSE06, relaxed": 0.42}, "barrier_eV": {"r²SCAN": 2.19, "HSE06": 2.38, "DD-PBE0": 2.51, "HISS": 2.81, "HSE06, relaxed": 2.33}, "barrier's_range_across_methods": {"eV": 0.62, "percent_of_their_mean": 25}, "zero-point_change_eV": -0.07, "rates": {"100 °C": {"prefactor_THz": 950.0, "log10_of_the_rate_per_second": {"DD-PBE0": -18.9, "HISS": -23.0, "HSE06, relaxed": -16.5}, "range_in_decades": 6.5}, "250 °C": {"prefactor_THz": 790.0, "log10_of_the_rate_per_second": {"DD-PBE0": -9.3, "HISS": -12.2, "HSE06, relaxed": -7.6}, "range_in_decades": 4.6}, "400 °C": {"prefactor_THz": 730.0, "log10_of_the_rate_per_second": {"DD-PBE0": -3.9, "HISS": -6.2, "HSE06, relaxed": -2.6}, "range_in_decades": 3.6}}, "notes": ["At the saddle, in r²SCAN and HSE06, the highest filled level lies over the conduction edge or within 0.3 eV of it, so in a larger cell the band may take its electrons."]}]}], "note_on_the_runs": "A run of rough relaxations has up to four, with the time of all and the steps of the longest.", "run_times": ["rough r²SCAN relaxations of a search, in our DFT code, 14 runs (167 atoms): 124 to 703 s each on 8 vCPUs (AMD EPYC).", "rough r²SCAN bands, with their saddles and descents, in our DFT code, 86 runs (167 atoms): 112 to 2,155 s each on 8 vCPUs (AMD EPYC, Intel Xeon).", "r²SCAN saddle search and single point, in our DFT code, 5 runs (167 atoms): 225 to 529 s each on 8 vCPUs (AMD EPYC).", "single points in HSE06, DD-PBE0, HISS, with the search for lower states, in our DFT code, 6 runs (167 atoms): 41 to 118 s each on one H200.", "HSE06 saddle search and single point, in our DFT code, 4 runs (167 atoms): 29 to 39 s each on one H200.", "r²SCAN relaxation and single point, in our DFT code, 4 runs (167 atoms): 235 to 309 s each on 8 vCPUs (AMD EPYC, Intel Xeon).", "single points in HSE06, DD-PBE0, HISS, with the search for lower states, in our DFT code, 2 runs (167 atoms): 51 to 60 s each on one H100.", "HSE06 relaxation and single point, in our DFT code, 4 runs (167 atoms): 22 to 32 s each on one H200.", "the whole cell's rough r²SCAN force constants, by finite differences, in our DFT code, 6 runs (167 atoms): 164 to 210 s each on one H200."]}